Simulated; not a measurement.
{"formula": "Sr2Bi2O7", "space_group": "Imma", "property": "surface energy and band edges", "of": {"face": "(0 1 1)", "terminations": ["3 O, with O at 0.31 Å beneath it as cut", "O, with 2 O at 0.28 Å beneath it as cut"]}, "method": {"name": "r²SCAN on a slab", "program": "dft"}, "notes": ["The cut breaks 7.6 Sr–O (2.40 to 2.94 Å) and 5.7 Bi–O (2.05 to 2.09 Å) bonds per nm², for the two new faces together.", "The slab's two sides differ, so its energy and stress are their means, and any pair of numbers is in the order of the terminations.", "The slab is bare and stoichiometric. A learned potential (PET-OMat) chose its cut.", "The values leave out spin–orbit coupling."], "caution": "Some of these results are doubtful; see the notes after them.", "structure": {"cell": {"a": 7.814, "b": 10.811, "c": 7.892}, "sites": [["Sr", "4a", 0, 0, 0], ["Sr", "4c", 0.25, 0.25, 0.25], ["Bi", "4b", 0, 0, 0.5], ["Bi", "4d", 0.25, 0.25, 0.75], ["O", "4e", 0, 0.25, 0.8526], ["O", "8h", 0, 0.0949, 0.2747], ["O", "16j", 0.2115, 0.1185, 0.5599]], "relaxed_in": "r²SCAN", "starting_structure": "a guess, made by putting other elements into another crystal's structure, and relaxing or resizing it with learned potentials", "slab": {"atoms": 66, "thickness_A": 19.1, "surface_cell": {"a": 7.75, "b": 7.75, "gamma": 119.5}}}, "values": {"mean_surface_energy_J_per_m2": null, "ionisation_energy_eV": null, "electron_affinity_eV": null}, "ground_state": {"method": "r²SCAN", "program": "dft", "energy_above_hull_meV_per_atom": 0, "magnetic_order": "none"}, "notes_on_the_results": {"notes": ["As cut, the slab has an electric field inside, from a polar cut or from charge that passes between its sides, and it wasn't relaxed. Another termination of this face needn't have one. Such a field tilts a slab's levels, and makes its energy depend on its thickness. So its figures are unreliable, and none is given as a value.", "The remaining notes are on the crystal's structure and ground state.", "At its size, the gap in r²SCAN is typically 20 to 40% too narrow, by our tests, and can be under half the real one."], "on_the_method": {"known_error": "None applies, since it gives no value."}}, "run_times": {"this_property": ["The learned potential PET-OMat, first guess at the structure, which DFT may not use (22 atoms): 14 s on 4 vCPUs (AMD EPYC).", "The learned potential PET-OMat, screening and relaxations of candidate slabs, 5 runs (at most 128 atoms): from 2.1 min (1 face) to 8.6 min (12 faces) on 16 vCPUs, summing to 19 min.", "r²SCAN single point, 27 runs: from 28 s (44 atoms, 56 k-points) to 13 min (132 atoms, 35 k-points, cell with vacuum) on 16 vCPUs (AMD EPYC), summing to 85 min.", "r²SCAN single point, 4 runs (22 atoms): from 28 s (96 k-points) to 52 s (112 k-points) on 4 vCPUs (AMD EPYC), summing to 2.4 min.", "r²SCAN relaxation in a fixed cell, 3 runs (cell with vacuum): from 79 s (66 atoms, 9 k-points, 8 steps) to 5.9 min (110 atoms, 20 k-points, 6 steps) on 16 vCPUs (AMD EPYC), summing to 9.7 min.", "r²SCAN single point with band energies (110 atoms, 35 k-points, bands at 14 k-points, cell with vacuum): 9.9 min on 16 vCPUs (AMD EPYC).", "r²SCAN single point with band energies, 2 runs (22 atoms, bands at 1 k-point): 16 s (48 k-points) and 18 s (4×4×4 k-mesh) on 4 vCPUs (AMD EPYC).", "HSE06 single point with band energies (22 atoms, 48 k-points, bands at 3 k-points): 45 s on 16 vCPUs (AMD EPYC).", "HSE06 single point (66 atoms, 6 k-points, cell with vacuum): 2.6 h on 16 vCPUs (AMD EPYC).", "Together these used 75 vCPU-hours.", "These runs were for 8 cuts of its faces together."]}}